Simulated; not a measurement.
{"material": "Pnma YF₃(101) on Fd-3m Ge(111)", "family": "junctions of semiconductors and insulators", "design": {"substrate": "Ge", "film": "YF3", "fit": 1}, "method": "One abrupt interface between two stoichiometric slabs in vacuum, at 0 K, with the film strained to the substrate. Indices are on the axes of each space group's standard setting. Each crystal was relaxed beforehand in r²SCAN+rVV10 in VASP. The learned potential PET-MAD ranked its faces and endings, and with D3 chose the arrangement, and but for magnetic metals and some other magnets set the film's thinning and inner displacements and each slab's far face, which DFT holds as they are. r²SCAN+rVV10 in our DFT code (PAW, 480 eV, dipole correction) relaxed up to 6 Å on each side of the interface, and the same atoms of each slab alone, for up to three pairs of endings. The values are those of the pair with the highest work of separation less the cost of its two cuts, which is the potential's less what the bare slabs gain in DFT. Band edges are those of the unstrained bulk crystals in HSE06, plus any spin–orbit shift from r²SCAN in VASP, lined up by the atoms' potentials in each slab's middle, and followed to the interface along any field there.", "check_against_measurements": {"summary": "The valence offsets were compared with published measurements on 103 pairs, whatever face was measured, and the conduction offsets on 40, many of them derived from measured gaps. They were 0.91 and 0.93 eV off (root mean square). Half of the valence offsets were within 0.38 eV, but 19 missed by over 1 eV, and the worst by 3.9 eV. Sorted afterwards, those with a face that is said to be made neutral by a partly filled plane, or with a warning of a field, did no better than predicting no change, and those with a gap of over 6 eV were about 1.2 eV off. The work and the dipole are unchecked. About a fifth of the library was added after this comparison: most of its magnets, ordered alloys and semimetals, every crystal of over 24 atoms, and those with Pr, Nd or a noble gas.", "properties": {"valence offset": {"bar": "missed, with a mean error in a change of 0.92 eV, against a bar of 0.35 and 1.76 for predicting no change", "least_change_taken_as_resolved": "0.95 eV"}, "conduction offset": {"bar": "missed, with a mean error in a change of 0.70 eV, against a bar of 0.35 and 1.42 for predicting no change", "least_change_taken_as_resolved": "0.95 eV"}}}, "known_limit": "Our DFT code often warns that a k-mesh, which is shifted off Γ, lacks the crystal's symmetry. For 107 bulk crystals with that warning, the HSE06 gaps were within 0.1 eV of VASP's. Its effect on the slabs is untested.", "warnings": ["Nothing tests how far the two crystals would react in time, or whether this interface could be grown. Other faces, endings or oxygen contents can give very different values."], "caution": "Some of these results are doubtful; see the notes after them.", "substrate": {"formula": "Ge", "space_group": "Fd-3m", "lattice_lengths_A": [5.658, 5.658, 5.658], "face": "(111)", "cells_in_the_ending": 1, "outer_planes_before_relaxing": "Ge, Ge at 0.8 Å", "hse06_gap_eV": 0.67, "r2scan_rvv10_gap_without_spin_orbit_coupling_eV": 0.44, "spin_orbit_coupling_included": true, "bare_ionisation_energy_eV": 4.83, "bare_electron_affinity_eV": 4.15}, "film": {"formula": "YF3", "space_group": "Pnma", "lattice_lengths_A": [6.37, 6.835, 4.34], "face": "(101)", "cells_in_the_ending": 1, "outer_planes_before_relaxing": "F, F at 0.6 Å, F₂ at 1.0 Å, Y at 1.3 Å (the cut goes through a plane of F₂, and leaves it partly filled, with F)", "on_the_relaxed_bare_face": "each element's outermost atom lies at a depth of 0.0 Å for F and 1.2 Å for Y", "note": "The lattice lengths are the unstrained crystal's, and the bare levels the strained film's.", "hse06_gap_eV": 10.31, "r2scan_rvv10_gap_without_spin_orbit_coupling_eV": 8.72, "spin_orbit_coupling_included": true, "bare_ionisation_energy_eV": 10.8, "bare_electron_affinity_eV": 0.49}, "fit": "1 cell of YF₃(101) on 4 of Ge(111), with [010] along [1-21], in 55.4 Å² and 156 atoms; the film is strained by +3.8% and +1.4% in the plane and −1.8% along its normal", "values": {"valence_offset_eV": -6.66, "conduction_offset_eV": 2.98, "work_of_separation_J_per_m2": 0.61, "shortest_distance_across_A": 1.89, "interface_dipole_eV": -0.69, "alignment": "straddling (type I), with the lower conduction edge in Ge and the higher valence edge in Ge"}, "standard_errors": {}, "definitions": {"valence_offset_eV": "The film's valence edge less the substrate's.", "conduction_offset_eV": "The film's conduction edge less the substrate's.", "work_of_separation_J_per_m2": "The energy to part the interface into two relaxed slabs, with the film still strained.", "shortest_distance_across_A": "The shortest distance between an atom of the substrate and one of the film.", "interface_dipole_eV": "How far joining raises the film's levels against the substrate's, from where a common vacuum level puts them."}, "search": ["the learned potential PET-MAD, with D3's dispersion, relaxed 32 placings, and has a work of separation of 0.63 J/m² for this one", "Ge ends, before relaxing and in one cell of its face, in Ge, Ge at 0.8 Å", "YF₃ ends, before relaxing and in one cell of its face, in F, F at 0.6 Å, F₂ at 1.0 Å, Y at 1.3 Å (the cut goes through a plane of F₂, and leaves it partly filled, with F)", "the far face of Ge, away from the interface, is capped with hydrogen, which the count of atoms includes"], "other_endings": [], "bonding": "shortest distance across 1.89 Å (F–Ge, the film's atom first); contacts within 1.17 times their covalent radii and 0.7 Å of both atoms' shortest: F–Ge 1.8 per nm² at 1.89 Å, Y–Ge 1.8 per nm² at 2.98 Å", "structure": {"cell_A": [[0.0, 6.93, 0.0], [-8.002, 0.0, 0.0], [0.0, 0.0, 60.48]], "symbols": "Ge Ge Ge Ge Ge Ge Ge Ge Ge Ge Ge Ge Ge Ge H Ge Ge Ge Ge Ge Ge Ge Ge Ge Ge Ge Ge Ge Ge H Ge Ge Ge Ge Ge Ge Ge Ge Ge Ge Ge Ge Ge Ge H Ge Ge Ge Ge Ge Ge Ge Ge Ge Ge Ge Ge Ge Ge H F F F F Y Y F F F F Y Y F F F F F F F F Y Y F F F F Y Y F F F F F F F F Y Y F F F F Y Y F F F F F F F F Y Y F F F F Y Y F F F F F F F F Y Y F F F F Y Y F F F F F F F F Y Y F F F F Y Y F F F F", "substrate_atoms": 60, "positions_from_the_learned_potential_A": [[-1.99, 1.16, 9.15], [-3.99, 2.31, 9.93], [-3.99, 2.31, 12.37], [-3.99, 0.0, 13.19], [-4.0, -0.0, 15.64], [-2.0, 1.15, 16.46], [-2.0, 1.15, 18.91], [-4.0, 2.31, 19.73], [-4.0, 2.31, 22.18], [-4.0, -0.0, 22.99], [-4.02, 6.93, 25.44], [-2.0, 1.13, 26.2], [-1.96, 1.0, 28.62], [-3.96, 2.28, 29.22], [-1.99, 1.16, 7.61], [-3.99, 4.62, 9.15], [-5.99, 5.78, 9.93], [-5.99, 5.78, 12.37], [-5.99, 3.47, 13.19], [-6.0, 3.46, 15.64], [-4.0, 4.62, 16.46], [-4.0, 4.62, 18.91], [-6.0, 5.77, 19.73], [-6.0, 5.77, 22.18], [-6.0, 3.46, 22.99], [-6.01, 3.48, 25.47], [-3.99, 4.62, 26.29], [-3.89, 4.72, 28.78], [-6.06, 5.73, 29.22], [-3.99, 4.62, 7.61], [-5.99, 1.16, 9.15], [-7.99, 2.31, 9.93], [-7.99, 2.31, 12.37], [-7.99, 0.0, 13.19], [0.0, 0.0, 15.64], [-6.0, 1.15, 16.46], [-6.0, 1.15, 18.91], [-8.0, 2.31, 19.73], [-8.0, 2.31, 22.18], [0.0, 0.0, 22.99], [-7.99, 6.92, 25.43], [-6.02, 1.16, 26.32], [-6.16, 1.2, 28.81], [-0.18, 2.28, 29.71], [-5.99, 1.16, 7.61], [-7.99, 4.62, 9.15], [-1.99, 5.78, 9.93], [-1.99, 5.78, 12.37], [-1.99, 3.47, 13.19], [-2.0, 3.46, 15.64], [-0.0, 4.62, 16.46], [-0.0, 4.62, 18.91], [-2.0, 5.77, 19.73], [-2.0, 5.77, 22.18], [-2.0, 3.46, 22.99], [-1.99, 3.47, 25.45], [-0.0, 4.63, 26.33], [-0.19, 4.6, 28.83], [-2.03, 5.85, 30.01], [-7.99, 4.62, 7.61], [-3.03, 5.75, 52.87], [-6.91, 5.75, 52.27], [-0.71, 0.9, 52.08], [-0.71, 3.67, 52.07], [-4.83, 5.75, 51.61], [-1.14, 5.75, 51.39], [-5.49, 1.03, 51.36], [-5.49, 3.54, 51.36], [-3.12, 0.25, 50.83], [-3.12, 4.32, 50.83], [-7.58, 2.29, 50.79], [-3.89, 2.28, 50.22], [-7.71, 0.12, 49.95], [-7.71, 4.45, 49.95], [-1.56, 2.28, 49.58], [-5.18, 5.75, 49.45], [-5.94, 2.28, 49.05], [-1.71, 5.75, 48.83], [-3.52, 1.01, 48.39], [-3.52, 3.56, 48.39], [-7.48, 5.75, 48.13], [-3.76, 5.75, 47.66], [-0.06, 1.01, 47.58], [-0.06, 3.56, 47.59], [-5.69, 0.11, 47.28], [-5.69, 4.47, 47.28], [-1.98, 2.28, 47.2], [-6.33, 2.28, 46.75], [-2.26, 0.11, 46.45], [-2.26, 4.46, 46.45], [-4.07, 2.29, 46.03], [-7.8, 5.74, 45.91], [-0.49, 2.28, 45.44], [-4.22, 5.74, 45.32], [-6.03, 0.99, 44.89], [-6.03, 3.57, 44.89], [-1.96, 5.75, 44.59], [-6.31, 5.75, 44.14], [-2.6, 0.99, 44.06], [-2.6, 3.56, 44.07], [-0.22, 0.11, 43.76], [-0.23, 4.47, 43.75], [-4.52, 2.28, 43.68], [-0.87, 2.28, 43.23], [-4.8, 0.11, 42.93], [-4.8, 4.46, 42.93], [-6.6, 2.29, 42.5], [-2.33, 5.74, 42.38], [-3.02, 2.28, 41.92], [-6.76, 5.74, 41.8], [-0.56, 0.99, 41.37], [-0.57, 3.57, 41.37], [-4.5, 5.75, 41.07], [-0.85, 5.75, 40.62], [-5.14, 0.99, 40.54], [-5.13, 3.56, 40.55], [-2.76, 0.11, 40.24], [-2.76, 4.47, 40.23], [-7.05, 2.28, 40.16], [-3.4, 2.28, 39.71], [-7.33, 0.11, 39.41], [-7.33, 4.46, 39.41], [-1.14, 2.29, 38.98], [-4.87, 5.74, 38.86], [-5.56, 2.28, 38.4], [-1.3, 5.74, 38.27], [-3.1, 0.99, 37.85], [-3.1, 3.57, 37.85], [-7.03, 5.75, 37.55], [-3.37, 5.75, 37.1], [-7.67, 0.99, 37.01], [-7.67, 3.58, 37.01], [-5.28, 0.09, 36.72], [-5.28, 4.48, 36.72], [-1.59, 2.28, 36.66], [-5.91, 2.29, 36.24], [-1.88, 0.13, 35.8], [-1.88, 4.44, 35.8], [-3.65, 2.29, 35.41], [-7.48, 5.75, 35.26], [-0.19, 2.28, 34.89], [-3.8, 5.75, 34.69], [-5.73, 0.99, 34.42], [-5.73, 3.58, 34.42], [-1.54, 5.75, 33.95], [-5.84, 5.75, 33.58], [-2.21, 0.95, 33.21], [-2.2, 3.64, 33.2], [-7.83, 0.08, 32.98], [-7.83, 4.5, 32.96], [-4.29, 2.29, 33.1], [-0.36, 2.28, 32.72], [-4.69, 0.18, 32.32], [-4.68, 4.4, 32.33], [-6.3, 2.3, 32.14], [-3.5, 2.28, 31.03]], "relaxed_positions_A": [[-1.99, 1.16, 9.15], [-3.99, 2.31, 9.93], [-3.99, 2.31, 12.37], [-3.99, 0.0, 13.19], [-4.0, 0.0, 15.64], [-2.0, 1.15, 16.46], [-2.0, 1.15, 18.91], [-4.0, 2.31, 19.73], [-4.0, 2.31, 22.18], [-4.0, 0.0, 22.99], [-4.02, 6.93, 25.43], [-2.0, 1.11, 26.21], [-1.95, 0.96, 28.62], [-3.96, 2.23, 29.18], [-1.99, 1.16, 7.61], [-3.99, 4.62, 9.15], [-5.99, 5.78, 9.93], [-5.99, 5.78, 12.37], [-5.99, 3.47, 13.19], [-6.0, 3.46, 15.64], [-4.0, 4.62, 16.46], [-4.0, 4.62, 18.91], [-6.0, 5.77, 19.73], [-6.0, 5.77, 22.18], [-6.0, 3.46, 22.99], [-5.99, 3.46, 25.47], [-3.99, 4.63, 26.27], [-3.88, 4.66, 28.77], [-6.07, 5.67, 29.09], [-3.99, 4.62, 7.61], [-5.99, 1.16, 9.15], [-7.99, 2.31, 9.93], [-7.99, 2.31, 12.37], [-7.99, 0.0, 13.19], [0.0, 0.0, 15.64], [-6.0, 1.15, 16.46], [-6.0, 1.15, 18.91], [-8.0, 2.31, 19.73], [-8.0, 2.31, 22.18], [0.0, 0.0, 22.99], [-7.99, 6.92, 25.43], [-6.01, 1.14, 26.3], [-6.16, 1.17, 28.81], [-0.2, 2.27, 29.69], [-5.99, 1.16, 7.61], [-7.99, 4.62, 9.15], [-1.99, 5.78, 9.93], [-1.99, 5.78, 12.37], [-1.99, 3.47, 13.19], [-2.0, 3.46, 15.64], [0.0, 4.62, 16.46], [0.0, 4.62, 18.91], [-2.0, 5.77, 19.73], [-2.0, 5.77, 22.18], [-2.0, 3.46, 22.99], [-1.98, 3.45, 25.46], [0.02, 4.62, 26.29], [-0.22, 4.56, 28.8], [-2.02, 5.8, 30.0], [-7.99, 4.62, 7.61], [-3.01, 5.75, 52.83], [-6.89, 5.75, 52.23], [-0.69, 0.91, 52.03], [-0.7, 3.67, 52.03], [-4.82, 5.75, 51.56], [-1.13, 5.76, 51.35], [-5.47, 1.03, 51.32], [-5.48, 3.54, 51.32], [-3.1, 0.25, 50.79], [-3.11, 4.33, 50.79], [-7.56, 2.29, 50.75], [-3.88, 2.29, 50.18], [-7.7, 0.12, 49.91], [-7.7, 4.46, 49.91], [-1.55, 2.29, 49.54], [-5.16, 5.75, 49.41], [-5.92, 2.29, 49.01], [-1.7, 5.75, 48.79], [-3.5, 1.01, 48.35], [-3.51, 3.57, 48.35], [-7.46, 5.75, 48.09], [-3.75, 5.75, 47.62], [-0.05, 1.01, 47.54], [-0.05, 3.56, 47.54], [-5.67, 0.12, 47.24], [-5.68, 4.47, 47.23], [-1.97, 2.29, 47.16], [-6.32, 2.29, 46.71], [-2.25, 0.12, 46.41], [-2.25, 4.46, 46.41], [-4.05, 2.29, 45.99], [-7.79, 5.75, 45.86], [-0.47, 2.29, 45.4], [-4.21, 5.75, 45.28], [-6.02, 1.0, 44.85], [-6.02, 3.58, 44.85], [-1.95, 5.76, 44.55], [-6.3, 5.75, 44.1], [-2.59, 1.0, 44.02], [-2.58, 3.57, 44.03], [-0.21, 0.12, 43.72], [-0.21, 4.47, 43.71], [-4.5, 2.29, 43.64], [-0.85, 2.29, 43.19], [-4.78, 0.12, 42.89], [-4.78, 4.46, 42.89], [-6.59, 2.29, 42.46], [-2.32, 5.75, 42.34], [-3.01, 2.29, 41.88], [-6.75, 5.75, 41.76], [-0.55, 1.0, 41.33], [-0.55, 3.58, 41.33], [-4.48, 5.76, 41.03], [-0.83, 5.75, 40.58], [-5.12, 1.0, 40.5], [-5.12, 3.57, 40.51], [-2.75, 0.12, 40.19], [-2.75, 4.47, 40.19], [-7.04, 2.29, 40.12], [-3.39, 2.29, 39.67], [-7.32, 0.12, 39.37], [-7.32, 4.46, 39.37], [-1.12, 2.29, 38.94], [-4.86, 5.75, 38.82], [-5.55, 2.29, 38.35], [-1.28, 5.75, 38.23], [-3.09, 1.0, 37.81], [-3.09, 3.58, 37.81], [-7.02, 5.76, 37.51], [-3.37, 5.75, 37.03], [-7.68, 0.99, 36.98], [-7.68, 3.59, 36.98], [-5.28, 0.1, 36.7], [-5.28, 4.48, 36.7], [-1.6, 2.29, 36.6], [-5.94, 2.29, 36.19], [-1.88, 0.13, 35.76], [-1.88, 4.45, 35.76], [-3.65, 2.29, 35.4], [-7.48, 5.76, 35.25], [-0.18, 2.29, 34.86], [-3.81, 5.76, 34.68], [-5.73, 0.98, 34.41], [-5.73, 3.6, 34.42], [-1.55, 5.76, 33.9], [-5.85, 5.76, 33.55], [-2.21, 0.96, 33.2], [-2.21, 3.63, 33.19], [-7.84, 0.08, 32.96], [-7.84, 4.5, 32.96], [-4.29, 2.29, 33.07], [-0.38, 2.29, 32.66], [-4.7, 0.18, 32.32], [-4.69, 4.4, 32.33], [-6.31, 2.3, 32.18], [-3.52, 2.29, 31.02]], "largest_force_eV_per_A": 0.062}, "notes_on_the_results": {"warnings": ["In the slab of YF₃, the elements' potentials have shifted from the bulk's by amounts that differ by 0.27 eV, and their mean places its edges.", "YF₃'s bare levels, and so the dipole, are those of its partly filled plane, and may be far from a real surface's. So may the line-up, where the crystals hardly bond.", "The crystals have begun to react or mix, and the values include that. These atoms have lost at least half of their shortest bonds to their own crystal, and are bonded to the other: 1 F of YF₃ (from Y to Ge)."]}, "run_times": ["structure search with the learned potential PET-MAD and D3 (156 atoms): 340 s on 16 vCPUs (AMD EPYC).", "r²SCAN+rVV10 potentials and edges of a bulk crystal in our DFT code, 2 runs (2 to 16 atoms): 3 to 5 s each on 16 vCPUs (AMD EPYC).", "HSE06 band edges of a bulk crystal in our DFT code, 2 runs (2 to 16 atoms): 4 to 9 s each on 16 vCPUs (AMD EPYC, Intel Xeon).", "r²SCAN+rVV10 relaxation of a slab in our DFT code, 3 runs (60 to 156 atoms): 37 to 472 s each on 16 vCPUs (AMD EPYC).", "r²SCAN+rVV10 single point of a slab in our DFT code, 3 runs (60 to 156 atoms): 60 to 252 s each on 16 vCPUs (AMD EPYC)."]}